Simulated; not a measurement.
{"material": "amorphous Si₆₄Y₃₆ oxynitride with 40% N", "family": "silicate, aluminate and oxynitride glasses", "design": {"Al": 0, "Mg": 0, "Sr": 0, "La": 0, "Y": 36, "Sc": 0, "Ta": 0, "Ti": 0, "nitrogen": 40}, "nominal_atomic_percent": {"Si": 25.43, "Y": 14.3, "O": 36.16, "N": 24.11}, "method": "One small cell of this glass, which a learned potential quenched from the melt. r²SCAN in the DFT code relaxed the atoms without spin, in a cell whose volume the potential had set, and HSE06 was run on the result. A gap lies between a cell's highest filled and lowest empty levels at Γ, so tail and defect states count. The formation energy is from the elements' crystals and O₂ and N₂ molecules, with no correction. The quench is many orders of magnitude faster than any real melt's, and the glass has no hydrogen or pores, so a deposited film may be denser or lighter. This composition may crystallise, unmix or lose nitrogen when it is really melted.", "check_against_measurements": "None of these values has been checked against measurements.", "atoms_in_the_cell": {"N": 19, "O": 28, "Si": 20, "Y": 11}, "shows_crystalline_order": false, "formation_energy_ev_per_atom": -2.454, "r2scan_gap_ev": 3.732, "hse06_gap_ev": 4.621, "relaxation": {"converged": true, "steps": 5, "energy_change_ev": -0.119, "largest_force_left_ev_per_angstrom": 0.055}, "structure_from_the_learned_potential": {"cubic_cell_side_angstrom": 10.024, "positions_angstrom": {"N": [[1.518, 1.041, 8.686], [9.022, 4.886, 0.616], [0.785, 4.492, 2.822], [0.883, 5.094, 5.515], [2.692, 3.472, 4.8], [5.805, 7.339, 8.116], [9.337, 7.767, 0.731], [7.289, 6.26, 6.075], [8.982, 1.062, 9.84], [8.632, 2.657, 2.283], [3.847, 3.417, 9.638], [3.242, 6.043, 2.788], [0.993, 7.552, 3.009], [9.805, 0.101, 2.51], [2.256, 1.419, 2.952], [3.344, 6.401, 5.573], [6.507, 9.993, 9.1], [7.592, 3.741, 5.043], [0.044, 2.33, 4.491]], "O": [[5.956, 8.276, 1.41], [5.368, 4.606, 7.399], [4.184, 3.029, 2.391], [2.825, 4.663, 7.438], [3.766, 6.812, 0.005], [6.675, 9.124, 6.314], [1.38, 5.963, 0.836], [4.513, 0.195, 1.084], [0.779, 2.83, 0.633], [1.302, 9.97, 5.004], [7.478, 8.204, 4.077], [1.831, 8.502, 7.328], [0.143, 6.446, 8.53], [7.076, 2.858, 9.762], [4.569, 1.393, 4.525], [5.614, 5.681, 4.007], [4.323, 9.388, 7.488], [7.529, 1.731, 7.417], [9.187, 8.16, 6.279], [9.796, 3.228, 8.24], [7.416, 1.282, 4.375], [1.612, 9.051, 0.739], [8.233, 5.697, 3.512], [6.455, 5.219, 0.906], [7.127, 0.466, 1.663], [4.193, 2.33, 7.148], [4.45, 8.168, 3.776], [7.529, 5.192, 8.512]], "Si": [[0.867, 0.914, 3.745], [4.046, 3.685, 8.045], [9.827, 3.741, 1.65], [7.142, 5.306, 4.606], [2.578, 4.897, 5.815], [3.471, 2.347, 3.685], [7.708, 7.959, 5.676], [5.868, 8.984, 7.778], [7.491, 4.421, 9.983], [0.991, 3.777, 4.366], [7.498, 1.44, 8.969], [6.012, 9.727, 0.673], [6.392, 5.924, 7.536], [1.566, 6.01, 2.493], [8.692, 1.071, 1.582], [0.402, 8.623, 1.815], [9.976, 6.265, 0.096], [0.313, 2.08, 9.205], [8.392, 2.554, 4.06], [4.184, 6.576, 4.109]], "Y": [[5.999, 9.787, 3.685], [9.337, 4.886, 7.086], [2.916, 1.728, 0.722], [1.089, 7.753, 5.334], [4.324, 4.867, 1.13], [2.679, 0.625, 6.818], [7.589, 6.926, 1.987], [6.116, 2.303, 5.991], [3.5, 8.165, 1.595], [3.484, 7.175, 7.948], [0.31, 9.02, 8.79]]}}, "structure_relaxed_by_dft": {"cubic_cell_side_angstrom": 10.024, "positions_angstrom": {"N": [[1.493, 1.052, 8.637], [9.027, 4.888, 0.602], [0.789, 4.479, 2.814], [0.887, 5.118, 5.485], [2.685, 3.468, 4.796], [5.792, 7.307, 8.162], [9.345, 7.775, 0.733], [7.263, 6.272, 6.074], [8.982, 1.07, 9.82], [8.641, 2.652, 2.277], [3.832, 3.43, 9.645], [3.244, 6.024, 2.794], [1.051, 7.574, 2.983], [9.807, 0.107, 2.507], [2.249, 1.404, 2.954], [3.376, 6.384, 5.596], [6.514, 9.978, 9.115], [7.59, 3.754, 5.024], [0.034, 2.331, 4.493]], "O": [[5.952, 8.284, 1.457], [5.335, 4.616, 7.378], [4.175, 3.022, 2.411], [2.785, 4.635, 7.438], [3.767, 6.83, 0.035], [6.701, 9.1, 6.376], [1.387, 5.968, 0.839], [4.527, 0.203, 1.079], [0.775, 2.817, 0.609], [1.292, 9.968, 5.001], [7.469, 8.234, 4.098], [1.844, 8.5, 7.316], [0.164, 6.467, 8.546], [7.056, 2.859, 9.735], [4.547, 1.38, 4.55], [5.638, 5.695, 3.975], [4.336, 9.365, 7.531], [7.52, 1.696, 7.404], [9.196, 8.099, 6.287], [9.781, 3.243, 8.212], [7.406, 1.287, 4.362], [1.599, 9.104, 0.735], [8.268, 5.757, 3.546], [6.474, 5.226, 0.882], [7.137, 0.465, 1.665], [4.176, 2.336, 7.148], [4.453, 8.154, 3.799], [7.525, 5.162, 8.486]], "Si": [[0.855, 0.915, 3.743], [4.012, 3.677, 8.05], [9.835, 3.738, 1.63], [7.156, 5.324, 4.6], [2.572, 4.894, 5.815], [3.463, 2.33, 3.691], [7.709, 7.958, 5.686], [5.875, 8.947, 7.816], [7.494, 4.412, 9.965], [0.995, 3.773, 4.368], [7.488, 1.436, 8.956], [6.018, 9.713, 0.691], [6.379, 5.91, 7.531], [1.581, 6.0, 2.489], [8.703, 1.068, 1.566], [0.405, 8.632, 1.81], [9.988, 6.272, 0.108], [0.305, 2.096, 9.171], [8.381, 2.557, 4.057], [4.188, 6.56, 4.117]], "Y": [[5.971, 9.786, 3.679], [9.354, 4.944, 7.083], [2.914, 1.734, 0.73], [1.101, 7.769, 5.304], [4.345, 4.865, 1.142], [2.692, 0.62, 6.802], [7.586, 6.91, 1.987], [6.098, 2.339, 5.992], [3.467, 8.168, 1.621], [3.489, 7.145, 7.965], [0.334, 9.035, 8.78]]}}, "run_times": ["a learned potential's quench at 7 K/ps in LAMMPS, 4 melts to a run, 4 runs (400 to 403 atoms): 4,928 to 5,048 s each on 4 vCPUs (AMD EPYC).", "a learned potential's quench of 6 small cells in LAMMPS (78 atoms): 287 s on 4 vCPUs (AMD EPYC).", "r²SCAN relaxation, 6 runs (78 to 83 atoms): 33 to 66 s each on 16 vCPUs (AMD EPYC).", "r²SCAN single point, 6 runs (78 to 83 atoms): 8 to 13 s each on 16 vCPUs (AMD EPYC, Intel Xeon).", "HSE06 single point, 6 runs (78 to 83 atoms): 14 to 24 s each on 16 vCPUs (AMD EPYC, Intel Xeon)."]}